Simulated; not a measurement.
{"property": "nucleation of a metal on a surface: a small cluster, flat against heaped", "metal": "Mg", "atoms": 4, "substrate": "Ta(110)", "series": ["Mg clusters on Ta(110), by the number of atoms", "Clusters of 4 atoms on Ta(110), by the metal", "Clusters of 4 Mg atoms, by the substrate"], "slab": "The slab was cut from the bulk crystal, and its lowest 48 atoms are held. Its cell has 96 atoms.", "method": "Plane-wave PAW DFT, with a dipole correction, a 3×3 k-mesh and 0.15 eV of Gaussian smearing, from which the energies are extrapolated to none. r²SCAN+rVV10 (cutoff 450 eV) chose the structures. RPBE (420 eV) and PBEsol (420 eV) relaxed those again wherever they give a value, with no wider search. Each of these has its own lattice constant. In the DFT code each final energy had a search for lower electronic states with collinear spins, which doesn't try every magnetic order. There is no spin–orbit, zero-point or thermal term, and no vibrations were calculated. The free atom is in each method's lowest state, which needn't be the real atom's.", "search": "The learned potentials PET-MAD-S v1.6.0 and PET-OMat-S v1.0.0 (with D3) relaxed 200 random, grown and altered starts, and any that split or came within 4.3 Å of its periodic image was dropped. r²SCAN+rVV10 at 450 eV on a 2×2 k-mesh shifted off Γ began to relax 12 of their low structures, and went on with 6, of which 3 had the full settings. A potential also chose some of the relaxations' steps, but every structure here ends on DFT's own forces (at most 0.06 eV/Å, or 0.08 in the other relaxed methods).", "definitions": "A cluster is heaped if an atom sits on top of others, or stands over 1.2 Å above one and clearly further from the slab, so an upright one counts. Any other is called flat, and can be tilted, puckered or even three-dimensional. Either may be a saddle. One under which a bond of the slab has parted counts apart, as reacted. Reactions, alloying and defects weren't searched for. But for their difference, the energies are of the lower of flat and heaped, and a positive binding is a gain.", "known_errors": "This method missed our own marks against measurements. In r²SCAN+rVV10, dimers' binding on metals had a median error of 47% (0.09 eV; always guessing the measured median gives 34%), too strong in 6 of 14, with the right sign in 10 of 11 changes over 0.1 eV. Lone atoms' binding, nearly all on metals, had a median error of 26% (0.53 eV; always guessing the measured median gives 15%), too strong in 21 of 26, with the right sign in 48 of 62 changes over 0.1 eV. Whether the flat cluster of six is the lower gave the observed wetting in 50 of 59 pairs, and wrongly said 'wets' in 9 and 'does not wet' in 0, while guessing that metals alone are wetted gets 50. No nitride, silica or passivated face was among these. A search of twice the effort from another seed, on 25 random pairs of this sort, ended over 0.1 eV lower for 8 of 129 structures and as much higher for 1 (by at most 1.2 eV, or 11% of that one's binding against free atoms). It found 6 forms that the first hadn't, and missed 3. With a denser mesh (and a metal one layer thicker) or a wider sheet, the binding per atom of 12 clusters of four against free atoms moved by at most 0.09 eV (2%). Heaped less flat moved by at most 0.11 eV (10% of its mean size), but for one case whose new search missed the lowest heap, by 2.0 eV.", "doubts": ["Some of these results are doubtful; see the notes after them."], "energies_eV": {"heaped less flat, for the whole cluster (positive if flat is lower)": {"r²SCAN+rVV10": 1.47, "RPBE": 1.13, "PBEsol": 1.36}, "binding per atom, against lone adatoms": {"r²SCAN+rVV10": -0.05, "RPBE": -0.01, "PBEsol": 0.0}, "binding of the last atom, against a lone adatom": {"r²SCAN+rVV10": -0.05, "RPBE": 0.01, "PBEsol": 0.05}, "energy per atom over the bulk metal": {"r²SCAN+rVV10": -0.49, "RPBE": -0.37, "PBEsol": -0.43}, "binding per atom, against free atoms": {"r²SCAN+rVV10": 2.31, "RPBE": 1.7, "PBEsol": 2.15}, "binding against two clusters, of 2 and 2 atoms": {"r²SCAN+rVV10": -0.09, "RPBE": 0.0, "PBEsol": 0.03}}, "agreement_on_the_sign": {"heaped less flat, for the whole cluster (positive if flat is lower)": "all 3 methods agree", "binding per atom, against lone adatoms": "too close to tell, as a value is within 0.04 eV of zero"}, "structures_in_r²SCAN+rVV10": {"surface_cell_ang": [[11.41, -8.07], [7.61, 10.76]], "flat": {"shape": "planar", "raised_atoms": 0, "distances_between_neighbours_ang": [3.09, 3.22, 3.22, 3.3, 3.3], "each_atom's_nearest_in_the_slab_ang": ["Ta 2.91, Ta 2.97, Ta 3.19", "Ta 2.88, Ta 2.92, Ta 3.19", "Ta 2.91, Ta 2.97, Ta 3.20", "Ta 2.89, Ta 2.92, Ta 3.20"], "heights_over_the_clean_slab's_highest_atom_but_H_ang": [2.43, 2.38, 2.43, 2.38], "largest_move_of_a_slab_atom_but_H_ang": 0.09, "bader_charge_e": 3.79, "atoms'_Hirshfeld_moments_muB": [0.0, 0.0, 0.0, 0.0], "moment_of_the_cell_muB": 0.0, "work_function_eV": 4.0, "binding_within_the_cluster_lifted_off_and_frozen_eV": 0.91, "binding_of_that_frozen_cluster_to_the_slab_eV": 8.33, "distance_to_its_periodic_image_ang": 8.5, "atoms_from_its_middle_ang": ["Mg -1.54 0.15 0.03", "Mg 0.37 2.84 -0.02", "Mg 1.54 -0.15 0.02", "Mg -0.37 -2.84 -0.03"], "nearest_slab_atoms_ang": ["Ta -0.49 1.41 -2.37", "Ta 0.52 -1.43 -2.38", "Ta -1.40 -4.09 -2.45", "Ta 1.43 4.08 -2.45", "Ta -2.39 -1.35 -2.39", "Ta 2.43 1.34 -2.39", "Ta -1.40 4.08 -2.36", "Ta -3.29 1.34 -2.36", "Ta 1.43 -4.09 -2.36", "Ta 3.33 -1.34 -2.35"]}, "heaped": {"shape": "three-dimensional", "raised_atoms": 1, "distances_between_neighbours_ang": [3.05, 3.05, 3.05, 3.4, 3.41, 3.5], "each_atom's_nearest_in_the_slab_ang": ["Ta 2.92, Ta 2.97, Ta 3.26", "Ta 2.92, Ta 2.97, Ta 3.26", "Ta 2.98, Ta 3.00, Ta 3.00", "Ta 4.85"], "heights_over_the_clean_slab's_highest_atom_but_H_ang": [2.42, 2.42, 2.46, 4.75], "largest_move_of_a_slab_atom_but_H_ang": 0.07, "bader_charge_e": 2.64, "atoms'_Hirshfeld_moments_muB": [0.2, 0.2, 0.1, 0.3], "moment_of_the_cell_muB": 1.3, "work_function_eV": 3.95, "binding_within_the_cluster_lifted_off_and_frozen_eV": 1.55, "binding_of_that_frozen_cluster_to_the_slab_eV": 6.22, "distance_to_its_periodic_image_ang": 9.7, "atoms_from_its_middle_ang": ["Mg -1.79 -0.88 -0.59", "Mg 0.23 1.98 -0.59", "Mg 1.60 -1.13 -0.55", "Mg -0.04 0.03 1.74"], "nearest_slab_atoms_ang": ["Ta 1.01 3.35 -3.05", "Ta -2.82 -2.07 -3.05", "Ta -0.93 0.66 -2.99", "Ta 2.97 -2.10 -3.01", "Ta 0.10 -2.08 -2.97", "Ta 1.99 0.60 -2.97", "Ta -1.81 3.32 -2.95", "Ta -3.73 0.60 -2.95"]}}, "lone_adatom": {"binding_against_the_free_atom_eV": {"r²SCAN+rVV10": 2.36, "RPBE": 1.72, "PBEsol": 2.15}, "in_r²SCAN+rVV10": {"each_atom's_nearest_in_the_slab_ang": ["Ta 2.89, Ta 2.89, Ta 3.24, Ta 3.26"], "heights_over_the_clean_slab's_highest_atom_but_H_ang": [2.33], "largest_move_of_a_slab_atom_but_H_ang": 0.05, "bader_charge_e": 1.03, "atoms'_Hirshfeld_moments_muB": [0.0], "moment_of_the_cell_muB": 0.0, "work_function_eV": 4.5}}, "free_atom's_unpaired_electrons": {"r²SCAN+rVV10": 0.0, "RPBE": 0.0, "PBEsol": 0.0}, "bulk_metal_cohesive_energy_eV": {"r²SCAN+rVV10": 1.82, "RPBE": 1.33, "PBEsol": 1.72}, "clean_slab_in_r²SCAN+rVV10": {"work_function_eV": 4.99}, "other_runs": "Those of the lone adatom, the clean slab and the other references are in this pair's record of two atoms, and each smaller cluster's in its own.", "notes_on_the_results": {"doubts": ["With 4 Mg a learned potential gave a lower structure that came too near its periodic image, such as an endless chain, so a larger cell may hold a lower and longer shape."]}, "run_times": ["search for a cluster's structures on the learned potential PET-MAD-S v1.6.0 (100 atoms): 223 s on 8 vCPUs (Intel Xeon).", "search for a cluster's structures on the learned potential PET-OMat-S v1.0.0 (100 atoms): 212 s on 8 vCPUs (Intel Xeon).", "r²SCAN+rVV10 points of a first look at a cluster (first steps chosen on PET-MAD-S v1.6.0, corrected to them), in the DFT code, 5 runs (100 atoms): 23 to 33 s each on one H100.", "r²SCAN+rVV10 points of a first look at a cluster (first steps chosen on PET-OMat-S v1.0.0, corrected to them), in the DFT code, 7 runs (100 atoms): 21 to 29 s each on one H100.", "r²SCAN+rVV10 points that relax a cluster (first steps chosen on PET-OMat-S v1.0.0, corrected to them), in the DFT code, 3 runs (100 atoms): 27 to 67 s each on one H100.", "r²SCAN+rVV10 points that relax a cluster, with the search for lower states (first steps chosen on PET-OMat-S v1.0.0, corrected to them), in the DFT code, 2 runs (100 atoms): 76 to 90 s each on one H100.", "r²SCAN+rVV10 points that relax a cluster, with the search for lower states (first steps chosen on PET-MAD-S v1.6.0, corrected to them), in the DFT code (100 atoms): 242 s on one H100.", "RPBE points that relax a cluster, with the search for lower states (first steps chosen on PET-OMat-S v1.0.0, corrected to them), in the DFT code (100 atoms): 42 s on one H100.", "PBEsol points that relax a cluster, with the search for lower states (first steps chosen on PET-OMat-S v1.0.0, corrected to them), in the DFT code (100 atoms): 34 s on one H100.", "r²SCAN+rVV10 single points of a cluster lifted off its slab, with the search for lower states, in the DFT code, 2 runs (4 atoms): 11 to 13 s each on one H100.", "RPBE points that relax a cluster, with the search for lower states (first steps chosen on PET-MAD-S v1.6.0, corrected to them), in the DFT code (100 atoms): 49 s on one H100.", "PBEsol points that relax a cluster, with the search for lower states (first steps chosen on PET-MAD-S v1.6.0, corrected to them), in the DFT code (100 atoms): 43 s on one H100."]}